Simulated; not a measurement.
{"material": "Pm-3n Nb₃Ge(100) on P4₃2₁2 ZnP₂(001)", "family": "metals on semiconductors and insulators", "design": {"substrate": "ZnP2", "film": "Nb3Ge", "fit": 1}, "method": "One abrupt interface between two stoichiometric slabs in vacuum, at 0 K, with the film strained to the substrate. Indices are on the axes of each space group's standard setting. Each crystal was relaxed beforehand in r²SCAN+rVV10 in VASP. The learned potential PET-MAD ranked its faces and endings, and with D3 chose the arrangement, and but for magnetic metals and some other magnets set the film's thinning and inner displacements and each slab's far face, which DFT holds as they are. r²SCAN+rVV10 in our DFT code (PAW, 480 eV, dipole correction) relaxed up to 6 Å on each side of the interface, and the same atoms of each slab alone, for up to three pairs of endings. The values are those of the pair with the highest work of separation less the cost of its two cuts, which is the potential's less what the bare slabs gain in DFT. Band edges are those of the unstrained bulk crystals in HSE06, plus any spin–orbit shift from r²SCAN in VASP, lined up by the atoms' potentials in each slab's middle, and followed to the interface along any field there.", "check_against_measurements": {"summary": "The barriers were compared with published measurements on 249 pairs, whatever face was measured and with a pair's two barriers related by its measured gap, and were 0.45 eV off for electrons and 0.53 for holes (root mean square), with the largest misses on wide gaps. Their differences between two substrates under one metal beat predicting none, though for electrons only narrowly without the gaps of over 5 eV, but those between two metals on one substrate didn't: they were 0.44 eV off against 0.38, though 70% of those measured at 0.2 eV or more had the right sign. The works were compared with those of 62 pairs, mostly from liquid drops on ceramics or glass and then raised by 28% (the median by which the solid metals' calculated surface energies exceed their liquids' measured surface tensions), and were 0.76 J/m² too high on average, most of all on nitrides, SiC and diamond, and their differences were worse than predicting none (1.04 against 0.54 J/m²). The dipole is unchecked. Where two metals' barriers were calculated to differ by 0.65 eV or more, the measured difference was typically a third of that, so a ranking of metals is the calculation's, and may not hold in real contacts. The 25 electron barriers that were calculated at 0.6 eV or less, with 1.5 eV or more for holes, were 0.5 eV too low on average. About a fifth of the library was added after this comparison: most of its magnets, ordered alloys and semimetals, every crystal of over 24 atoms, and those with Pr, Nd or a noble gas. Eleven electron barriers with those metals, seven of them Cr's, were then 0.77 eV off, or 0.43 without Cr on BN, which was 2.2 eV too low. Three more were stopped unfinished.", "properties": {"electron barrier": {"bar": "missed, with an error in a change of substrate of 0.63 eV, against a bar of 0.40 and 1.31 for predicting no change", "least_change_taken_as_resolved": "0.65 eV"}, "hole barrier": {"bar": "missed, with an error in a change of substrate of 0.80 eV, against a bar of 0.40 and 1.71 for predicting no change", "least_change_taken_as_resolved": "0.8 eV"}}, "failed": {"a barrier's change between two metals on one substrate": "an error of 0.44 eV, against a bar of 0.40 and 0.38 for predicting no change", "work of separation": "an error in a change of 1.04 J/m², against a bar of 0.45 and 0.54 for predicting no change"}}, "known_limit": "Against measurements of liquid metals on crystals with a gap, this method's works of separation did worse than predicting no change. They are those of ideal, clean faces, and can be many times the measured ones, above all on diamond, SiC and nitrides.", "warnings": ["Nothing tests how far the two crystals would react in time, or whether this interface could be grown. Other faces, endings or oxygen contents can give very different values."], "substrate": {"formula": "ZnP2", "space_group": "P4_32_12", "lattice_lengths_A": [5.037, 5.037, 18.366], "face": "(001)", "cells_in_the_ending": 1, "outer_planes_before_relaxing": "ZnP, P₂ at 1.4 Å, ZnP at 2.7 Å", "on_the_relaxed_bare_face": "each element's outermost atom lies at a depth of 0.0 Å for P and 0.4 Å for Zn", "hse06_gap_eV": 2.12, "r2scan_rvv10_gap_without_spin_orbit_coupling_eV": 1.59, "spin_orbit_coupling_included": true, "bare_ionisation_energy_eV": 5.39, "bare_electron_affinity_eV": 3.27}, "film": {"formula": "Nb3Ge", "space_group": "Pm-3n", "lattice_lengths_A": [5.134, 5.134, 5.134], "face": "(100)", "cells_in_the_ending": 1, "outer_planes_before_relaxing": "Nb, Nb₂Ge at 1.3 Å, Nb at 2.6 Å", "on_the_relaxed_bare_face": "each element's outermost atom lies at a depth of 0.0 Å for Nb and 1.2 Å for Ge", "note": "The lattice lengths are the unstrained crystal's, and the bare levels the strained film's.", "bare_work_function_eV": 3.63}, "fit": "1 cell of Nb₃Ge(100) on 1 of ZnP₂(001), with [010] along [100], in 25.4 Å² and 44 atoms; the film is strained by −1.9% and −1.9% in the plane and +1.6% along its normal", "values": {"electron_barrier_eV": 0.51, "hole_barrier_eV": 1.62, "work_of_separation_J_per_m2": 2.76, "shortest_distance_across_A": 2.5, "interface_dipole_eV": -0.14}, "standard_errors": {}, "definitions": {"electron_barrier_eV": "The substrate's conduction edge less the Fermi level.", "hole_barrier_eV": "The Fermi level less the substrate's valence edge.", "work_of_separation_J_per_m2": "The energy to part the interface into two relaxed slabs, with the film still strained.", "shortest_distance_across_A": "The shortest distance between an atom of the substrate and one of the film.", "interface_dipole_eV": "How far joining raises the film's levels against the substrate's, from where a common vacuum level puts them."}, "search": ["the learned potential PET-MAD, with D3's dispersion, relaxed 32 placings of 2 pairs of endings, and has a work of separation of 2.90 J/m² for this one", "ZnP₂ ends, before relaxing and in one cell of its face, in ZnP, P₂ at 1.4 Å, ZnP at 2.7 Å", "Nb₃Ge ends, before relaxing and in one cell of its face, in Nb, Nb₂Ge at 1.3 Å, Nb at 2.6 Å"], "other_endings": ["in the same DFT with Nb₃Ge ending in Nb₂Ge, Nb at 1.3 Å, Nb₂Ge at 2.6 Å, which ranks 0.56 J/m² behind: electron barrier 1.04 eV, hole barrier 1.09 eV, dipole −0.31 eV and work of separation 2.21 J/m², with a bare work function of 3.99 eV for Nb₃Ge and Nb–P nearest across (its joined cell's furthest atom, of Zn, moved 0.41 Å)"], "bonding": "shortest distance across 2.50 Å (Nb–P, the film's atom first); contacts within 1.17 times their covalent radii and 0.7 Å of both atoms' shortest: Nb–P 23.7 per nm² at 2.50–2.86 Å, Ge–Zn 3.9 per nm² at 2.55 Å, Nb–Zn 15.8 per nm² at 2.71–3.04 Å", "structure": {"cell_A": [[5.037, 0.0, 0.0], [0.0, 5.037, 0.0], [0.0, 0.0, 43.2]], "symbols": "Zn P P P P Zn Zn P P P P Zn Zn P P P P Zn Zn P P P P Zn Nb Nb Ge Nb Nb Nb Ge Nb Nb Nb Ge Nb Nb Nb Ge Nb Nb Nb Ge Nb", "substrate_atoms": 24, "positions_from_the_learned_potential_A": [[2.03, 4.4, 7.51], [3.63, 1.01, 7.1], [2.63, 2.39, 8.45], [0.03, 0.04, 8.49], [0.97, 1.59, 9.69], [4.34, 3.27, 9.84], [1.74, 0.68, 11.69], [3.43, 4.04, 11.85], [5.0, 4.94, 13.04], [2.56, 2.42, 13.07], [4.12, 1.52, 14.27], [0.77, 3.2, 14.42], [3.2, 0.77, 16.28], [1.52, 4.12, 16.44], [2.42, 2.56, 17.63], [4.94, 5.0, 17.67], [4.06, 3.42, 18.88], [0.68, 1.74, 18.95], [3.28, 4.31, 20.92], [1.52, 0.88, 20.93], [0.03, 0.11, 22.3], [2.44, 2.45, 22.17], [1.1, 3.36, 23.63], [4.07, 1.85, 23.67], [0.13, 3.18, 36.1], [2.56, 3.18, 36.09], [3.86, 0.67, 36.08], [1.34, 0.67, 35.07], [3.86, 4.44, 33.62], [3.86, 1.92, 33.63], [1.34, 3.18, 33.57], [1.34, 0.66, 32.36], [0.09, 3.18, 31.04], [2.6, 3.18, 31.04], [3.86, 0.66, 31.04], [1.34, 0.66, 29.74], [3.86, 4.44, 28.46], [3.86, 1.91, 28.43], [1.35, 3.18, 28.46], [1.34, 0.66, 27.06], [0.08, 3.16, 25.9], [2.58, 3.21, 25.87], [3.88, 0.63, 25.91], [1.45, 0.71, 24.45]], "relaxed_positions_A": [[2.03, 4.4, 7.51], [3.63, 1.01, 7.1], [2.63, 2.39, 8.45], [0.03, 0.04, 8.49], [0.97, 1.59, 9.69], [4.34, 3.27, 9.84], [1.74, 0.68, 11.69], [3.43, 4.04, 11.85], [5.0, 4.94, 13.04], [2.56, 2.42, 13.07], [4.12, 1.52, 14.27], [0.77, 3.2, 14.42], [3.2, 0.77, 16.28], [1.52, 4.12, 16.44], [2.42, 2.56, 17.63], [4.94, 5.0, 17.67], [4.06, 3.42, 18.88], [0.69, 1.73, 18.97], [3.32, 4.24, 20.98], [1.58, 0.84, 20.91], [0.11, 0.04, 22.31], [2.43, 2.38, 22.23], [1.1, 3.46, 23.7], [4.08, 1.81, 23.71], [0.1, 3.25, 36.15], [2.53, 3.25, 36.15], [3.83, 0.74, 36.13], [1.31, 0.74, 35.12], [3.83, 4.52, 33.68], [3.83, 1.99, 33.68], [1.31, 3.25, 33.62], [1.31, 0.74, 32.42], [0.06, 3.25, 31.09], [2.56, 3.25, 31.09], [3.83, 0.73, 31.09], [1.31, 0.74, 29.79], [3.84, 4.52, 28.52], [3.83, 1.98, 28.48], [1.33, 3.26, 28.52], [1.32, 0.75, 27.1], [0.08, 3.26, 25.96], [2.56, 3.29, 25.89], [3.85, 0.71, 26.0], [1.46, 0.83, 24.43]], "largest_force_eV_per_A": 0.061}, "run_times": ["structure search with the learned potential PET-MAD and D3 (44 atoms): 141 s on 16 vCPUs (AMD EPYC).", "r²SCAN+rVV10 potentials and edges of a bulk crystal in our DFT code (24 atoms): 7 s on 16 vCPUs (AMD EPYC).", "HSE06 band edges of a bulk crystal in our DFT code (24 atoms): 18 s on 60 vCPUs (AMD EPYC).", "r²SCAN+rVV10 relaxation of a slab in our DFT code, 5 runs (20 to 44 atoms): 33 to 101 s each on 16 vCPUs (AMD EPYC).", "r²SCAN+rVV10 single point of a slab in our DFT code, 5 runs (20 to 44 atoms): 16 to 71 s each on 16 vCPUs (AMD EPYC, Intel Xeon)."]}